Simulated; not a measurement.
{"formula": "K2ZrH6", "space_group": "Ama2", "property": "Bader charges", "method": {"name": "r²SCAN, with Bader's analysis of the density", "program": "our DFT code", "known_error": "In our tests on over 100 crystals, our DFT code's and VASP's mean charges of an element differed by 0.01 e in the median, and by about 0.3 e at most, in perchlorates, where our DFT code's match a calculation with all the electrons."}, "notes": ["Sites are numbered by element in the order of the structure's list, and are given only where an element's atoms differ by 0.05 e or more.", "A Bader charge is not an oxidation state: in a salt it's usually smaller, and in an alloy it also counts how the atoms share the space.", "Our own script averages the atoms' charges, and gives any maximum of the density on a bond between two like atoms of a non-metal or metalloid to those atoms.", "The remaining notes are on the crystal's structure and ground state.", "The gap in r²SCAN is typically 20 to 30% too narrow, by our tests."], "caution": "The crystal's structure or ground state is in some doubt; see the notes after the results.", "structure": {"cell": {"a": 6.399, "b": 11.488, "c": 6.448}, "sites": [["K", "8c", 0.0034, 0.163, 0], ["Zr", "4b", 0.25, 0.4611, 0.0308], ["H", "4a", 0, 0, 0.3154], ["H", "4b", 0.25, 0.3155, 0.1827], ["H", "4b", 0.25, 0.3284, 0.8329], ["H", "4b", 0.25, 0.4866, 0.3325], ["H", "8c", 0.0518, 0.0941, 0.5938]], "relaxed_in": "r²SCAN", "starting_structure": "a guess, made by putting other elements into another crystal's structure, and relaxing or resizing it with learned potentials"}, "values": {"mean_charges_e": {"K": 0.8, "Zr": 2.04, "H": -0.61}, "charges_of_unlike_sites_e": {"H1": -0.62, "H2": -0.59, "H3": -0.64, "H4": -0.61, "H5": -0.59}, "mean_basin_volumes_Å3": {"K": 20.1, "Zr": 13.2, "H": 10.9}}, "ground_state": {"method": "r²SCAN", "program": "our DFT code", "energy_above_hull_meV_per_atom": 9, "magnetic_order": "none"}, "notes_on_the_results": {"notes": ["The remaining notes are on the crystal's structure and ground state.", "The crystal's relaxation began in space group Cc with 18 atoms in the primitive cell, and ended within 0.03 Å of the higher symmetry of space group Ama2.", "The crystal lies 9 meV per atom above another structure of this formula, one from our own calculations in space group P-62m."]}, "run_times": {"this_property": ["Our DFT code, r²SCAN single point with Bader charges (18 atoms, 180 k-points): 30 s on 4 vCPUs (Intel Xeon)."]}}